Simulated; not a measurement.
{"formula": "Ba2YB18", "space_group": "P4/mmm", "property": "plasma frequency and Fermi velocity", "method": {"name": "r²SCAN", "program": "The DFT code and BoltzTraP2 26.3.1", "known_error": "In our tests on 28 metals, its plasma frequencies missed the measured ones by 13% in the median and were mostly too high, most of all in the magnets Fe and FeSn, at 1.7 and 2.6 times the measured."}, "notes": ["BoltzTraP2 interpolated the bands from 105 irreducible k-points. The sums over the Fermi surface are at 300 K, without spin–orbit coupling. The plasma frequency is Drude's, unscreened. All electrons are taken to have one mean free path λ, which isn't calculated. Correlations that make electrons heavier are left out."], "values": {"plasma_frequency_eV": 3.0, "rms_fermi_velocity_1e5_m_per_s": 8.17, "resistivity_times_mean_free_path_1e-16_ohm_m2": 46.1, "lowest_plasma_frequency_eV": 1.92, "highest_plasma_frequency_eV": 3.42, "resistivity_times_mean_free_path_along_best_axis_1e-16_ohm_m2": 36.2, "resistivity_times_mean_free_path_along_worst_axis_1e-16_ohm_m2": 102}, "structure": {"cell": {"a": 4.202, "c": 12.618}, "sites": [["Ba", "2g", 0, 0, 0.332], ["Y", "1a", 0, 0, 0], ["B", "2h", 0.5, 0.5, 0.0646], ["B", "2h", 0.5, 0.5, 0.2617], ["B", "2h", 0.5, 0.5, 0.4005], ["B", "4o", 0.2039, 0.5, 0.5], ["B", "8t", 0.202, 0.5, 0.1612]], "relaxed_in": "r²SCAN", "starting_structure": "a guess, made by putting other elements into another crystal's structure, and relaxing or resizing it with learned potentials"}, "ground_state": {"method": "r²SCAN", "program": "dft", "energy_above_hull_meV_per_atom": 0, "magnetic_order": "none"}, "notes_on_the_results": {"notes": ["The plasma frequency is 3.42 eV in the ab plane and 1.92 along c, with a root mean square of 3.00. On their own k-mesh, these sums have 0.055 states per eV and atom at the Fermi level.", "The resistivity times λ is 36.2 × 10⁻¹⁶ Ω m² in the ab plane and 102 along c, with a harmonic mean of 46.1."]}, "run_times": {"this_property": ["r²SCAN single point with band energies, 3 runs (21 atoms, 196 k-points): from 9 s (bands at 45 k-points) to 13 s (bands at 320 k-points) on 16 vCPUs (AMD EPYC), summing to 31 s.", "BoltzTraP2, band interpolation and Boltzmann transport, 2 runs (21 atoms, 2 bands): 3 s (45 irreducible k-points) and 3 s (105 irreducible k-points) on 4 vCPUs (AMD EPYC).", "Together these used 8.7 vCPU-minutes."]}}